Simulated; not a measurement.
{"material": "Pmn2₁ Cu₂MgSiS₄(010) on P-4m2 InGaSb₂(100) [zincblende (110)]", "family": "junctions of semiconductors and insulators", "design": {"substrate": "InGaSb2", "film": "Cu2MgSiS4", "fit": 1}, "method": "One abrupt interface between two stoichiometric slabs in vacuum, at 0 K, with the film strained to the substrate. Indices are on the axes of each space group's standard setting. Each crystal was relaxed beforehand in r²SCAN+rVV10 in VASP. The learned potential PET-MAD ranked its faces and endings, and with D3 chose the arrangement, and but for magnetic metals and some other magnets set the film's thinning and inner displacements and each slab's far face, which DFT holds as they are. r²SCAN+rVV10 in our DFT code (PAW, 480 eV, dipole correction) relaxed up to 6 Å on each side of the interface, and the same atoms of each slab alone, for up to three pairs of endings. The values are those of the pair with the highest work of separation less the cost of its two cuts, which is the potential's less what the bare slabs gain in DFT. Band edges are those of the unstrained bulk crystals in HSE06, plus any spin–orbit shift from r²SCAN in VASP, lined up by the atoms' potentials in each slab's middle, and followed to the interface along any field there.", "check_against_measurements": {"summary": "The valence offsets were compared with published measurements on 103 pairs, whatever face was measured, and the conduction offsets on 40, many of them derived from measured gaps. They were 0.91 and 0.93 eV off (root mean square). Half of the valence offsets were within 0.38 eV, but 19 missed by over 1 eV, and the worst by 3.9 eV. Sorted afterwards, those with a face that is said to be made neutral by a partly filled plane, or with a warning of a field, did no better than predicting no change, and those with a gap of over 6 eV were about 1.2 eV off. The work and the dipole are unchecked. About a fifth of the library was added after this comparison: most of its magnets, ordered alloys and semimetals, every crystal of over 24 atoms, and those with Pr, Nd or a noble gas.", "properties": {"valence offset": {"bar": "missed, with a mean error in a change of 0.92 eV, against a bar of 0.35 and 1.76 for predicting no change", "least_change_taken_as_resolved": "0.95 eV"}, "conduction offset": {"bar": "missed, with a mean error in a change of 0.70 eV, against a bar of 0.35 and 1.42 for predicting no change", "least_change_taken_as_resolved": "0.95 eV"}}}, "warnings": ["Under this face, InGaSb₂'s ordered cell has planes with unlike shares of In and Ga, where a random alloy's are alike. So its bare levels and the values belong to this ordering and ending, and needn't be the alloy's.", "InGaSb₂ is a small ordered cell, which stands for a crystal whose mixed atoms are usually disordered. Its gap and band edges may differ from a random one's by a few tenths of an eV.", "Nothing tests how far the two crystals would react in time, or whether this interface could be grown. Other faces, endings or oxygen contents can give very different values."], "caution": "Some of these results are doubtful; see the notes after them.", "substrate": {"formula": "InGaSb2", "space_group": "P-4m2", "lattice_lengths_A": [4.445, 4.445, 6.388], "face": "(100)", "cells_in_the_ending": 1, "outer_planes_before_relaxing": "InSb, GaSb at 2.2 Å", "on_the_relaxed_bare_face": "each element's outermost atom lies at a depth of 0.0 Å for Sb, 0.7 Å for In and 2.4 Å for Ga", "hse06_gap_eV": 0.11, "r2scan_rvv10_gap_without_spin_orbit_coupling_eV": 0.06, "spin_orbit_coupling_included": true, "bare_ionisation_energy_eV": 4.44, "bare_electron_affinity_eV": 4.32}, "film": {"formula": "Cu2MgSiS4", "space_group": "Pmn2_1", "lattice_lengths_A": [7.507, 6.385, 6.154], "face": "(010)", "cells_in_the_ending": 1, "outer_planes_before_relaxing": "Cu₂S₂, MgSiS at 1.0 Å, S at 1.3 Å", "on_the_relaxed_bare_face": "each element's outermost atom lies at a depth of 0.0 Å for S, 0.6 Å for Cu, 1.0 Å for Si and 1.2 Å for Mg", "note": "The lattice lengths are the unstrained crystal's, and the bare levels the strained film's.", "hse06_gap_eV": 3.11, "r2scan_rvv10_gap_without_spin_orbit_coupling_eV": 2.24, "spin_orbit_coupling_included": true, "bare_ionisation_energy_eV": 6.0, "bare_electron_affinity_eV": 2.89}, "fit": "3 cells of Cu₂MgSiS₄(010) on 5 of InGaSb₂(100), with [001] along [001], in 142.0 Å² and 244 atoms; the film is strained by +3.8% and −1.3% in the plane and −0.7% along its normal", "values": {"valence_offset_eV": -1.43, "conduction_offset_eV": 1.56, "work_of_separation_J_per_m2": 0.56, "shortest_distance_across_A": 2.59, "interface_dipole_eV": 0.13, "alignment": "straddling (type I), with the lower conduction edge in InGaSb₂ and the higher valence edge in InGaSb₂"}, "standard_errors": {}, "definitions": {"valence_offset_eV": "The film's valence edge less the substrate's.", "conduction_offset_eV": "The film's conduction edge less the substrate's.", "work_of_separation_J_per_m2": "The energy to part the interface into two relaxed slabs, with the film still strained.", "shortest_distance_across_A": "The shortest distance between an atom of the substrate and one of the film.", "interface_dipole_eV": "How far joining raises the film's levels against the substrate's, from where a common vacuum level puts them."}, "search": ["the learned potential PET-MAD, with D3's dispersion, relaxed 32 placings of 2 pairs of endings, and has a work of separation of 0.53 J/m² for this one", "InGaSb₂ ends, before relaxing and in one cell of its face, in InSb, GaSb at 2.2 Å", "Cu₂MgSiS₄ ends, before relaxing and in one cell of its face, in Cu₂S₂, MgSiS at 1.0 Å, S at 1.3 Å", "InGaSb₂'s indices are on its ordered cell's axes, and its (100) is the (110) face of its parent zincblende"], "other_endings": ["in the same DFT with InGaSb₂ ending in GaSb, InSb at 2.2 Å, which ranks 0.09 J/m² behind: valence offset −1.12 eV, conduction offset +1.88 eV, dipole +0.29 eV and work of separation 0.46 J/m², with a bare ionisation energy of 4.59 eV for InGaSb₂ and Cu–Sb nearest across (its joined cell's furthest atom, of Ga, moved 0.68 Å)"], "bonding": "shortest distance across 2.59 Å (Cu–Sb, the film's atom first); contacts within 1.17 times their covalent radii and 0.7 Å of both atoms' shortest: Cu–Sb 4.2 per nm² at 2.59–2.99 Å, S–In 2.8 per nm² at 2.85–2.89 Å", "structure": {"cell_A": [[0.0, 6.388, 0.0], [-22.223, 0.0, 0.0], [0.0, 0.0, 53.76]], "symbols": "Ga Sb In Sb Ga Sb In Sb Ga Sb In Sb Ga Sb In Sb Ga Sb In Sb Ga Sb In Sb Ga Sb In Sb Ga Sb In Sb Ga Sb In Sb Ga Sb In Sb Ga Sb In Sb Ga Sb In Sb Ga Sb In Sb Ga Sb In Sb Ga Sb In Sb Ga Sb In Sb Ga Sb In Sb Ga Sb In Sb Ga Sb In Sb Ga Sb In Sb Ga Sb In Sb Ga Sb In Sb Ga Sb In Sb Ga Sb In Sb Ga Sb In Sb S S Cu Cu S Si Mg S S Mg Si S Cu Cu S S S S Cu Cu S Si Mg S S Mg Si S Cu Cu S S S S Cu Cu S Si Mg S S Mg Si S Cu Cu S S S S Cu Cu S Si Mg S S Mg Si S Cu Cu S S S S Cu Cu S Si Mg S S Mg Si S Cu Cu S S S S Cu Cu S Si Mg S S Mg Si S Cu Cu S S S S Cu Cu S Si Mg S S Mg Si S Cu Cu S S S S Cu Cu S Si Mg S S Mg Si S Cu Cu S S S S Cu Cu S Si Mg S S Mg Si S Cu Cu S S", "substrate_atoms": 100, "positions_from_the_learned_potential_A": [[-15.56, 2.76, 7.96], [-17.78, 1.56, 7.1], [-17.78, 0.08, 9.53], [-15.56, 4.74, 9.69], [-15.56, 3.19, 11.86], [-17.78, 1.71, 11.86], [-17.78, 0.0, 14.08], [-15.56, 4.68, 14.08], [-15.56, 3.19, 16.31], [-17.78, 1.71, 16.31], [-17.78, 0.0, 18.53], [-15.56, 4.68, 18.53], [-15.56, 3.19, 20.75], [-17.78, 1.71, 20.75], [-17.81, 0.03, 23.0], [-15.58, 4.72, 22.94], [-15.61, 3.32, 25.21], [-17.8, 1.79, 25.2], [-17.88, 6.27, 27.22], [-15.59, 4.66, 27.46], [-11.11, 2.76, 7.96], [-13.34, 1.56, 7.1], [-13.33, 0.08, 9.53], [-11.11, 4.74, 9.69], [-11.11, 3.19, 11.86], [-13.33, 1.71, 11.86], [-13.33, 0.0, 14.08], [-11.11, 4.68, 14.08], [-11.11, 3.19, 16.31], [-13.33, 1.71, 16.31], [-13.33, 0.0, 18.53], [-11.11, 4.68, 18.53], [-11.11, 3.19, 20.75], [-13.33, 1.71, 20.75], [-13.34, 0.04, 23.0], [-11.11, 4.72, 22.94], [-11.07, 3.32, 25.2], [-13.34, 1.89, 25.14], [-13.35, 6.13, 26.85], [-11.11, 4.66, 27.46], [-6.67, 2.76, 7.96], [-8.89, 1.56, 7.1], [-8.89, 0.08, 9.53], [-6.67, 4.74, 9.69], [-6.67, 3.19, 11.86], [-8.89, 1.71, 11.86], [-8.89, 0.0, 14.08], [-6.67, 4.68, 14.08], [-6.67, 3.19, 16.31], [-8.89, 1.71, 16.31], [-8.89, 0.0, 18.53], [-6.67, 4.68, 18.53], [-6.67, 3.19, 20.75], [-8.89, 1.71, 20.75], [-8.87, 0.03, 23.0], [-6.66, 4.68, 22.96], [-6.65, 3.24, 25.21], [-8.88, 1.79, 25.2], [-8.82, 6.27, 27.22], [-6.67, 4.54, 27.5], [-2.23, 2.76, 7.96], [-4.45, 1.56, 7.1], [-4.44, 0.08, 9.53], [-2.22, 4.74, 9.69], [-2.22, 3.19, 11.86], [-4.44, 1.71, 11.86], [-4.44, 0.0, 14.08], [-2.22, 4.68, 14.08], [-2.22, 3.19, 16.31], [-4.44, 1.71, 16.31], [-4.44, 0.0, 18.53], [-2.22, 4.68, 18.53], [-2.22, 3.19, 20.75], [-4.44, 1.71, 20.75], [-4.45, 0.0, 22.99], [-2.23, 4.68, 22.94], [-2.23, 3.18, 25.14], [-4.45, 1.69, 25.23], [-4.33, 6.11, 27.25], [-2.24, 4.26, 27.53], [-20.0, 2.76, 7.96], [-0.0, 1.56, 7.1], [-22.22, 0.08, 9.53], [-20.0, 4.74, 9.69], [-20.0, 3.19, 11.86], [0.0, 1.71, 11.86], [0.0, 0.0, 14.08], [-20.0, 4.68, 14.08], [-20.0, 3.19, 16.31], [0.0, 1.71, 16.31], [0.0, 0.0, 18.53], [-20.0, 4.68, 18.53], [-20.0, 3.19, 20.75], [0.0, 1.71, 20.75], [-0.0, 0.0, 22.99], [-20.02, 4.68, 22.96], [-20.04, 3.24, 25.22], [-0.02, 1.68, 25.23], [-0.15, 6.11, 27.25], [-20.03, 4.54, 27.5], [-19.05, 4.49, 46.66], [-15.07, 4.49, 46.66], [-18.97, 0.21, 46.0], [-15.16, 0.21, 46.0], [-20.77, 1.55, 45.82], [-20.76, 3.74, 45.65], [-17.06, 3.75, 45.44], [-17.06, 1.22, 45.36], [-20.76, 4.38, 43.58], [-20.76, 0.49, 43.55], [-17.06, 0.53, 43.33], [-17.06, 4.77, 43.2], [-18.92, 3.65, 42.43], [-15.19, 3.66, 42.43], [-18.78, 1.35, 42.34], [-15.34, 1.36, 42.34], [-19.05, 4.55, 40.28], [-15.06, 4.55, 40.29], [-18.92, 0.46, 40.21], [-15.23, 0.48, 40.2], [-20.76, 1.58, 39.39], [-20.76, 3.73, 39.28], [-17.05, 3.71, 39.11], [-17.07, 1.21, 39.05], [-20.77, 4.41, 37.25], [-20.75, 0.51, 37.19], [-17.05, 0.53, 37.02], [-17.06, 4.77, 36.91], [-18.93, 3.67, 36.09], [-15.21, 3.65, 36.09], [-18.76, 1.35, 36.01], [-15.34, 1.35, 36.01], [-19.06, 4.54, 33.95], [-15.05, 4.55, 33.94], [-18.93, 0.46, 33.88], [-15.22, 0.46, 33.87], [-20.77, 1.57, 33.01], [-20.77, 3.73, 32.95], [-17.05, 3.68, 32.82], [-17.08, 1.2, 32.74], [-20.82, 4.37, 30.91], [-20.68, 0.49, 30.82], [-17.0, 0.54, 30.7], [-17.14, 4.76, 30.63], [-18.98, 3.61, 29.74], [-15.29, 3.6, 29.85], [-18.67, 1.33, 29.58], [-15.3, 1.32, 29.7], [-11.64, 4.49, 46.66], [-7.66, 4.49, 46.66], [-11.56, 0.21, 46.0], [-7.75, 0.21, 46.0], [-13.36, 1.55, 45.82], [-13.35, 3.74, 45.65], [-9.65, 3.75, 45.44], [-9.65, 1.22, 45.36], [-13.35, 4.38, 43.58], [-13.36, 0.49, 43.55], [-9.65, 0.53, 43.33], [-9.65, 4.77, 43.2], [-11.51, 3.65, 42.43], [-7.78, 3.66, 42.43], [-11.37, 1.35, 42.34], [-7.93, 1.36, 42.34], [-11.64, 4.55, 40.28], [-7.65, 4.55, 40.29], [-11.51, 0.46, 40.21], [-7.82, 0.48, 40.2], [-13.36, 1.58, 39.39], [-13.35, 3.73, 39.28], [-9.64, 3.71, 39.11], [-9.66, 1.21, 39.05], [-13.36, 4.41, 37.25], [-13.35, 0.51, 37.19], [-9.64, 0.53, 37.02], [-9.65, 4.77, 36.91], [-11.52, 3.67, 36.09], [-7.8, 3.65, 36.09], [-11.35, 1.35, 36.01], [-7.93, 1.35, 36.01], [-11.65, 4.56, 33.94], [-7.65, 4.54, 33.95], [-11.48, 0.47, 33.87], [-7.77, 0.45, 33.88], [-13.35, 1.59, 33.11], [-13.35, 3.73, 32.92], [-9.66, 3.68, 32.82], [-9.62, 1.2, 32.74], [-13.35, 4.37, 30.87], [-13.35, 0.49, 30.94], [-9.7, 0.54, 30.7], [-9.56, 4.76, 30.63], [-11.41, 3.6, 29.85], [-7.73, 3.62, 29.74], [-11.4, 1.32, 29.71], [-8.04, 1.33, 29.58], [-4.23, 4.49, 46.66], [-0.25, 4.49, 46.66], [-4.15, 0.21, 46.0], [-0.34, 0.21, 46.0], [-5.95, 1.55, 45.82], [-5.95, 3.74, 45.65], [-2.24, 3.75, 45.44], [-2.25, 1.22, 45.36], [-5.94, 4.38, 43.58], [-5.95, 0.49, 43.55], [-2.24, 0.53, 43.33], [-2.24, 4.77, 43.2], [-4.11, 3.65, 42.43], [-0.37, 3.66, 42.43], [-3.96, 1.35, 42.34], [-0.52, 1.36, 42.34], [-4.23, 4.55, 40.28], [-0.24, 4.55, 40.29], [-4.1, 0.46, 40.21], [-0.41, 0.48, 40.2], [-5.95, 1.58, 39.39], [-5.94, 3.73, 39.28], [-2.24, 3.71, 39.11], [-2.25, 1.21, 39.05], [-5.96, 4.41, 37.25], [-5.94, 0.51, 37.19], [-2.24, 0.53, 37.02], [-2.24, 4.77, 36.91], [-4.12, 3.67, 36.09], [-0.4, 3.65, 36.09], [-3.95, 1.35, 36.01], [-0.53, 1.35, 36.01], [-4.27, 4.58, 34.0], [-0.21, 4.57, 34.0], [-4.09, 0.49, 33.87], [-0.39, 0.48, 33.87], [-5.94, 1.57, 33.02], [-5.94, 3.73, 32.95], [-2.24, 3.7, 33.0], [-2.24, 1.24, 32.71], [-5.88, 4.37, 30.9], [-6.03, 0.49, 30.82], [-2.24, 0.53, 30.7], [-2.24, 4.77, 30.81], [-3.94, 3.53, 29.93], [-0.53, 3.53, 29.94], [-3.97, 1.27, 29.62], [-0.51, 1.27, 29.62]], "relaxed_positions_A": [[-15.56, 2.76, 7.96], [-17.78, 1.56, 7.1], [-17.78, 0.08, 9.53], [-15.56, 4.74, 9.69], [-15.56, 3.19, 11.86], [-17.78, 1.71, 11.86], [-17.78, 0.0, 14.08], [-15.56, 4.68, 14.08], [-15.56, 3.19, 16.31], [-17.78, 1.71, 16.31], [-17.78, 0.0, 18.53], [-15.56, 4.68, 18.53], [-15.56, 3.19, 20.75], [-17.78, 1.71, 20.75], [-17.81, 0.03, 23.0], [-15.57, 4.73, 22.94], [-15.6, 3.32, 25.18], [-17.8, 1.8, 25.2], [-17.85, 6.28, 27.21], [-15.57, 4.64, 27.47], [-11.11, 2.76, 7.96], [-13.34, 1.56, 7.1], [-13.33, 0.08, 9.53], [-11.11, 4.74, 9.69], [-11.11, 3.19, 11.86], [-13.33, 1.71, 11.86], [-13.33, 0.0, 14.08], [-11.11, 4.68, 14.08], [-11.11, 3.19, 16.31], [-13.33, 1.71, 16.31], [-13.33, 0.0, 18.53], [-11.11, 4.68, 18.53], [-11.11, 3.19, 20.75], [-13.33, 1.71, 20.75], [-13.34, 0.04, 23.0], [-11.11, 4.73, 22.94], [-11.08, 3.32, 25.18], [-13.34, 1.9, 25.15], [-13.35, 6.16, 26.88], [-11.12, 4.64, 27.47], [-6.67, 2.76, 7.96], [-8.89, 1.56, 7.1], [-8.89, 0.08, 9.53], [-6.67, 4.74, 9.69], [-6.67, 3.19, 11.86], [-8.89, 1.71, 11.86], [-8.89, 0.0, 14.08], [-6.67, 4.68, 14.08], [-6.67, 3.19, 16.31], [-8.89, 1.71, 16.31], [-8.89, 0.0, 18.53], [-6.67, 4.68, 18.53], [-6.67, 3.19, 20.75], [-8.89, 1.71, 20.75], [-8.87, 0.03, 23.0], [-6.66, 4.67, 22.96], [-6.64, 3.23, 25.2], [-8.89, 1.8, 25.2], [-8.85, 6.28, 27.22], [-6.69, 4.55, 27.49], [-2.23, 2.76, 7.96], [-4.45, 1.56, 7.1], [-4.44, 0.08, 9.53], [-2.22, 4.74, 9.69], [-2.22, 3.19, 11.86], [-4.44, 1.71, 11.86], [-4.44, 0.0, 14.08], [-2.22, 4.68, 14.08], [-2.22, 3.19, 16.31], [-4.44, 1.71, 16.31], [-4.44, 0.0, 18.53], [-2.22, 4.68, 18.53], [-2.22, 3.19, 20.75], [-4.44, 1.71, 20.75], [-4.45, -0.0, 22.98], [-2.23, 4.68, 22.94], [-2.23, 3.17, 25.13], [-4.44, 1.67, 25.24], [-4.34, 6.12, 27.28], [-2.23, 4.27, 27.52], [-20.0, 2.76, 7.96], [-0.0, 1.56, 7.1], [-22.22, 0.08, 9.53], [-20.0, 4.74, 9.69], [-20.0, 3.19, 11.86], [0.0, 1.71, 11.86], [0.0, 0.0, 14.08], [-20.0, 4.68, 14.08], [-20.0, 3.19, 16.31], [0.0, 1.71, 16.31], [0.0, 0.0, 18.53], [-20.0, 4.68, 18.53], [-20.0, 3.19, 20.75], [0.0, 1.71, 20.75], [-0.0, -0.0, 22.98], [-20.02, 4.67, 22.97], [-20.05, 3.23, 25.2], [-0.02, 1.67, 25.24], [-0.13, 6.11, 27.28], [-20.0, 4.55, 27.49], [-19.05, 4.48, 46.69], [-15.06, 4.48, 46.69], [-18.96, 0.2, 46.03], [-15.16, 0.2, 46.03], [-20.76, 1.54, 45.84], [-20.76, 3.73, 45.68], [-17.05, 3.74, 45.46], [-17.06, 1.21, 45.39], [-20.76, 4.37, 43.61], [-20.76, 0.48, 43.58], [-17.05, 0.52, 43.35], [-17.06, 4.76, 43.23], [-18.92, 3.64, 42.45], [-15.19, 3.65, 42.46], [-18.77, 1.34, 42.37], [-15.34, 1.35, 42.37], [-19.05, 4.54, 40.31], [-15.05, 4.54, 40.32], [-18.91, 0.45, 40.24], [-15.23, 0.47, 40.23], [-20.76, 1.57, 39.42], [-20.75, 3.72, 39.3], [-17.05, 3.7, 39.14], [-17.06, 1.2, 39.08], [-20.77, 4.4, 37.27], [-20.75, 0.5, 37.22], [-17.05, 0.52, 37.05], [-17.06, 4.76, 36.94], [-18.93, 3.66, 36.12], [-15.21, 3.64, 36.11], [-18.76, 1.34, 36.04], [-15.34, 1.34, 36.04], [-19.06, 4.52, 33.97], [-15.06, 4.54, 33.97], [-18.94, 0.44, 33.9], [-15.21, 0.45, 33.89], [-20.77, 1.56, 33.03], [-20.77, 3.72, 32.96], [-17.05, 3.67, 32.8], [-17.08, 1.19, 32.76], [-20.83, 4.36, 30.92], [-20.66, 0.47, 30.82], [-17.0, 0.54, 30.71], [-17.16, 4.76, 30.63], [-18.99, 3.6, 29.69], [-15.3, 3.61, 29.83], [-18.67, 1.32, 29.59], [-15.3, 1.32, 29.72], [-11.64, 4.48, 46.69], [-7.66, 4.48, 46.69], [-11.56, 0.2, 46.03], [-7.75, 0.2, 46.03], [-13.36, 1.54, 45.84], [-13.35, 3.73, 45.68], [-9.65, 3.74, 45.46], [-9.65, 1.21, 45.39], [-13.35, 4.37, 43.61], [-13.35, 0.48, 43.58], [-9.65, 0.52, 43.35], [-9.65, 4.76, 43.23], [-11.51, 3.64, 42.45], [-7.78, 3.65, 42.46], [-11.37, 1.34, 42.37], [-7.93, 1.35, 42.37], [-11.64, 4.54, 40.31], [-7.65, 4.54, 40.32], [-11.5, 0.45, 40.24], [-7.82, 0.47, 40.23], [-13.35, 1.57, 39.42], [-13.35, 3.72, 39.3], [-9.64, 3.7, 39.14], [-9.66, 1.2, 39.08], [-13.36, 4.4, 37.27], [-13.34, 0.5, 37.22], [-9.64, 0.52, 37.05], [-9.65, 4.76, 36.94], [-11.52, 3.66, 36.12], [-7.8, 3.64, 36.11], [-11.35, 1.34, 36.04], [-7.93, 1.34, 36.04], [-11.65, 4.54, 33.97], [-7.65, 4.52, 33.97], [-11.49, 0.46, 33.89], [-7.76, 0.43, 33.9], [-13.35, 1.58, 33.12], [-13.35, 3.73, 32.93], [-9.66, 3.67, 32.8], [-9.62, 1.19, 32.75], [-13.35, 4.36, 30.89], [-13.35, 0.48, 30.94], [-9.7, 0.54, 30.71], [-9.54, 4.76, 30.63], [-11.4, 3.61, 29.83], [-7.71, 3.6, 29.68], [-11.4, 1.32, 29.72], [-8.03, 1.32, 29.59], [-4.23, 4.48, 46.69], [-0.25, 4.48, 46.69], [-4.15, 0.2, 46.03], [-0.34, 0.2, 46.03], [-5.95, 1.54, 45.84], [-5.94, 3.73, 45.68], [-2.24, 3.74, 45.46], [-2.24, 1.21, 45.39], [-5.94, 4.37, 43.61], [-5.94, 0.48, 43.58], [-2.24, 0.52, 43.35], [-2.24, 4.76, 43.23], [-4.1, 3.64, 42.45], [-0.37, 3.65, 42.46], [-3.96, 1.34, 42.37], [-0.52, 1.35, 42.37], [-4.23, 4.54, 40.31], [-0.24, 4.54, 40.32], [-4.1, 0.45, 40.24], [-0.41, 0.47, 40.23], [-5.95, 1.57, 39.42], [-5.94, 3.72, 39.3], [-2.23, 3.7, 39.14], [-2.25, 1.2, 39.08], [-5.95, 4.4, 37.27], [-5.93, 0.5, 37.22], [-2.23, 0.52, 37.05], [-2.24, 4.76, 36.94], [-4.11, 3.66, 36.12], [-0.39, 3.64, 36.11], [-3.94, 1.34, 36.04], [-0.52, 1.34, 36.04], [-4.26, 4.56, 34.02], [-0.22, 4.56, 34.02], [-4.1, 0.47, 33.9], [-0.38, 0.46, 33.9], [-5.94, 1.56, 33.03], [-5.93, 3.72, 32.96], [-2.24, 3.69, 32.99], [-2.24, 1.23, 32.74], [-5.87, 4.36, 30.92], [-6.04, 0.47, 30.82], [-2.24, 0.53, 30.72], [-2.24, 4.78, 30.82], [-3.93, 3.54, 29.88], [-0.55, 3.54, 29.88], [-3.97, 1.27, 29.65], [-0.51, 1.27, 29.64]], "largest_force_eV_per_A": 0.048}, "notes_on_the_results": {"warnings": ["r²SCAN inverts InGaSb₂'s bands, at least with spin–orbit coupling, so its shifts are those of its p and s levels at Γ, which were told apart once beforehand. Its edges are less sure for that."]}, "run_times": ["structure search with the learned potential PET-MAD and D3 (244 atoms): 683 s on 16 vCPUs (AMD EPYC).", "r²SCAN+rVV10 potentials and edges of a bulk crystal in our DFT code, 2 runs (4 to 16 atoms): 4 to 19 s each on 16 vCPUs (AMD EPYC, Intel Xeon).", "HSE06 band edges of a bulk crystal in our DFT code, 2 runs (4 to 16 atoms): 6 to 22 s each on 16 vCPUs (AMD EPYC, Intel Xeon).", "r²SCAN+rVV10 relaxation of a slab in our DFT code, 2 runs (244 atoms): 825 to 1,091 s each on 60 vCPUs (Intel Xeon).", "r²SCAN+rVV10 single point of a slab in our DFT code, 2 runs (244 atoms): 360 to 992 s each on 60 vCPUs (Intel Xeon).", "r²SCAN+rVV10 relaxation of a slab in our DFT code, 3 runs (100 to 144 atoms): 264 to 464 s each on 16 vCPUs (AMD EPYC, Intel Xeon).", "r²SCAN+rVV10 single point of a slab in our DFT code, 3 runs (100 to 144 atoms): 166 to 253 s each on 16 vCPUs (AMD EPYC, Intel Xeon)."]}